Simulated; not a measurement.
{"formula": "Y5AgSn3", "space_group": "P6_3/mcm", "property": "orbital make-up of the electronic states", "method": {"name": "r²SCAN, with Löwdin's projections of the states", "program": "our DFT code", "known_error": "In our tests on 61 crystals, our DFT code and VASP agreed within 0.05 eV on a centre and 1 point on a share nine times in ten, but another choice of orbitals often changes a share by 10 to 60% of itself, and typically moves a centre by 0.1 eV, or by 0.3 for an early metal's d and 0.7 for a metal's p."}, "notes": ["Our DFT code projects the states on free atoms' orbitals, made orthogonal by Löwdin's method, and our own script averages over energy, so counts and shares are approximate.", "A shell's centre is the mean energy of the middle 80% of its filled states, over all its element's atoms, and its marks are the means around their 10% and 90% points. Its count includes its share of the bonds, so a formally empty shell has one too.", "Energies are from the Fermi level, and states are counted down to −12 eV, or −17 for Y 4d, Sn 5s and Sn 5p. A shell may have gaps between its marks, so its centre is a mean and needn't be a level. Weight in a distant band can pull a mark far out, and the centre too.", "Densities of states are of both spins, and are converged to about 5%, except beside narrow peaks and in dips. Those at the Fermi level are averaged over about 0.1 eV, so beside a steep edge they take in its tail.", "The rest of the states lies in shells that aren't named, such as most elements' outer s, or in no orbital, as between the atoms. Most metals' empty p shells aren't projected on, so their neighbours' counts and shares take in part of that weight.", "The d shell of Y is wide enough to take in part of the neighbours' states, so its weight in the filled states and at the Fermi level can be too high.", "These states are calculated without spin–orbit coupling, which would split Sn 5p."], "caution": "The crystal's structure or ground state is in some doubt; see the notes after the results.", "structure": {"cell": {"a": 9.177, "c": 6.637}, "sites": [["Y", "4d", "1/3", "2/3", 0], ["Y", "6g", 0.2717, 0, 0.25], ["Ag", "2b", 0, 0, 0], ["Sn", "6g", 0.6173, 0, 0.25]], "relaxed_in": "r²SCAN", "starting_structure": "a guess, made by putting other elements into another crystal's structure, and relaxing or resizing it with learned potentials"}, "values": {"filled_shells": {"Y 4d": {"electrons_per_atom": 2.0, "centre_eV": -1.92, "lower_mark_eV": -5.9, "upper_mark_eV": -0.3}, "Ag 4d": {"electrons_per_atom": 9.8, "centre_eV": -5.43, "lower_mark_eV": -5.7, "upper_mark_eV": -5.0}, "Sn 5s": {"electrons_per_atom": 1.4, "centre_eV": -7.52, "lower_mark_eV": -8.2, "upper_mark_eV": -5.6}, "Sn 5p": {"electrons_per_atom": 3.2, "centre_eV": -2.12, "lower_mark_eV": -3.8, "upper_mark_eV": -1.0}}, "states_at_the_fermi_level_per_eV_per_atom": 0.61, "mean_states_per_eV_per_atom_in_ranges_from_the_fermi_level": {"−1.5 to 0 eV": 0.58, "−0.3 to 0 eV": 0.4, "0 to 0.3 eV": 0.74, "0 to 1.5 eV": 0.74}, "shares_at_the_fermi_level_percent": {"Y 4d": 84, "Sn 5p": 7, "Ag 4d": 1, "the rest": 9}, "states_at_the_fermi_level_per_eV_per_atom_of_its_element": {"Y 4d": 0.91, "Ag 4d": 0.029, "Sn 5s": 0.009, "Sn 5p": 0.12}}, "ground_state": {"method": "r²SCAN", "program": "our DFT code", "energy_above_hull_meV_per_atom": 18, "magnetic_order": "ferromagnetic", "kind_of_order_is_decided_in_this_method": false}, "notes_on_the_results": {"notes": ["Within 1.5 eV of the Fermi level the density of states, per eV and atom and averaged over about 0.1 eV, is highest (0.97) at +0.55 eV. It stays above half of that from −0.08 to +1.38 eV. Within 1.5 eV of the Fermi level it is lowest (0.28) at −0.65 eV.", "The remaining notes are on the crystal's structure and ground state.", "The magnetic order is undecided, since the lowest states are too close to rank with confidence. DFT often gives a metal weak moments that the real one lacks, so this one's may not be real."]}, "run_times": {"this_property": ["Our DFT code, r²SCAN single point with density of states, 2 runs (18 atoms, 150 k-points, 810-point k-mesh for the density of states, spin-polarised): 2.5 to 3.0 min each on 16 vCPUs."]}}